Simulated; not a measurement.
{"subject": "Segregation of S to the Σ9 (111)/(-1-15)[1-10] asymmetric tilt boundary of Cu (fcc)", "series": ["Guests at the Σ9 (111)/(-1-15)[1-10] asymmetric tilt boundary of Cu (fcc), in which the guest changes", "S at the grain boundaries of Cu (fcc), in which the boundary changes", "S at the Σ9 (111)/(-1-15)[1-10] asymmetric tilt boundary of fcc metals, in which the host changes"], "method": "Plane-wave PAW r²SCAN, at a cutoff of 450 eV, with no spin–orbit coupling, zero-point energy or entropy. The periodic cell has 216 sites and one guest for every 1.00 nm² of the boundary, 7.6 Å from its images. Its size is fixed, and its second boundary, whose atoms are held, is 13.3 Å away. The learned potential PET-MAD proposed forms at the boundary from 90 starts. r²SCAN relaxed 9 of those forms, mostly the likeliest to be lowest. The perfect crystal, in a cell of 108 sites, was searched likewise. The starts had the guest both on sites and in holes, and an atom that it replaces goes to the perfect crystal. A guest beside a vacancy wasn't tried, and a large one may lie lower there. Relaxations ran to 0.015 eV/Å, looser than the program's default, on 3 k-points with a Gaussian smearing of 0.25 eV. Each energy is a single point on 24 k-points, at a smearing of 0.15 eV, with a search for lower electronic states, extrapolated to no smearing. In those the program solves a few k-points and interpolates to the rest, which isn't its default, and the search's trials take a coarser mesh. The other cells' meshes are about as dense. The other methods are such single points on r²SCAN's lowest structures, scaled to their own volume of Cu: PBEsol (360 eV, lengths × 0.9964) and RPBE (360 eV, lengths × 1.0269). Neighbours are an element's atoms up to 1.25 times as far as its nearest. A segregation energy is a form's energy less that of the guest's lowest form in the perfect crystal, so a negative one means that the boundary binds it. Whether the guest would dissolve or precipitate isn't tested.", "known_errors": "In our tests on 14 cases in metals, twice the area moved the lowest segregation energy by 0.04 eV on average (6% of the mean size, and at most 0.20 eV), and the change in the work of separation by 0.05 eV on average (5% of the mean size, and at most 0.39 eV). Harder searches on other potentials found a form over 0.05 eV lower, in the bulk or at the boundary, in none of 40 random cases, and on the faces in 1 of 40.", "lab_check": "This sort missed its lab check, of segregation energies in metals. Differences between guests' enthalpies in one metal were off by 0.43 eV, or 139% of their measured size. The median of three of our higher-energy boundaries stood for a polycrystal. Ours is the lowest site's energy at 0 K, while a measurement is made hot, and averages over many sites.", "clean_boundary": {"method": "r²SCAN", "crystal": "fcc", "sigma": 9, "disorientation_deg": 38.94, "energy_J_m2": 0.731, "excess_volume_A": 0.14, "work_of_separation_J_m2": 2.71, "roomiest_hole_radius_A": 1.91, "roomiest_hole_radius_in_the_bulk_A": 1.79, "repeat_in_coincidence_cells": 2, "found_by": "A search of 11,649 trials on interatomic potentials, ranked by the learned PET-MAD, varied the grains' slide, the boundary's number of atoms and its repeat, at the crystal's composition. r²SCAN relaxed the lowest candidates, and this is the lowest of those that ended soundly, or the simplest that ties with it. Another form lies within 3% of its energy. A candidate whose thin grains transformed to their middles fell lower, so this form is metastable in this cell."}, "in_the_perfect_crystal": [{"form": "in place of Cu", "r²SCAN": {"site_without_the_guest": {"neighbours": "12 Cu at a mean 2.53 Å", "Voronoi_volume_A3": 11.4}, "guest_to_neighbours_A": {"Cu": [2.55, 2.55, 2.55, 2.56, 2.56, 2.56, 2.56, 2.56, 2.57, 2.57, 2.57, 2.57]}, "guest_Voronoi_volume_A3": 11.9, "largest_move_of_the_host_A": 0.04, "guest_Bader_charge_e": -0.75}}, {"form": "interstitial", "r²SCAN": {"nearest_site_of_the_clean_cell_A": 1.5, "guest_to_neighbours_A": {"Cu": [2.08, 2.12, 2.13, 2.14, 2.16, 2.23]}, "guest_Voronoi_volume_A3": 9.6, "largest_move_of_the_host_A": 0.58, "guest_Bader_charge_e": -0.8, "above_the_lowest_eV": 1.96}}], "at_the_boundary": [{"form": "in place of Cu, 0.3 Å from the plane", "such_places_per_nm2": 3.01, "r²SCAN": {"site_without_the_guest": {"neighbours": "10 Cu at a mean 2.47 Å", "Voronoi_volume_A3": 11.6}, "guest_to_neighbours_A": {"Cu": [2.37, 2.37, 2.41, 2.41, 2.41, 2.41, 2.57, 2.58, 2.69, 2.7]}, "guest_Voronoi_volume_A3": 11.8, "largest_move_of_the_host_A": 0.14, "guest_Bader_charge_e": -0.77, "segregation_energy_eV": -0.65}}, {"form": "in place of Cu, 1.5 Å from the plane", "such_places_per_nm2": 3.01, "r²SCAN": {"site_without_the_guest": {"neighbours": "12 Cu at a mean 2.55 Å", "Voronoi_volume_A3": 11.5}, "guest_to_neighbours_A": {"Cu": [2.36, 2.38, 2.39, 2.4, 2.4, 2.55, 2.6, 2.64, 2.67, 2.9, 2.93]}, "guest_Voronoi_volume_A3": 11.9, "largest_move_of_the_host_A": 0.18, "guest_Bader_charge_e": -0.78, "segregation_energy_eV": -0.44}}, {"form": "in place of Cu, 1.6 Å from the plane", "such_places_per_nm2": 3.01, "r²SCAN": {"site_without_the_guest": {"neighbours": "11 Cu at a mean 2.52 Å", "Voronoi_volume_A3": 11.8}, "guest_off_that_site_A": 0.71, "guest_to_neighbours_A": {"Cu": [2.34, 2.35, 2.35, 2.35, 2.36, 2.58, 2.61, 2.9]}, "guest_Voronoi_volume_A3": 12.6, "largest_move_of_the_host_A": 0.42, "guest_Bader_charge_e": -0.77, "segregation_energy_eV": -0.42}}, {"form": "in place of Cu, 2.4 Å from the plane", "such_places_per_nm2": 3.01, "r²SCAN": {"site_without_the_guest": {"neighbours": "11 Cu at a mean 2.48 Å", "Voronoi_volume_A3": 11.2}, "guest_to_neighbours_A": {"Cu": [2.39, 2.39, 2.4, 2.42, 2.42, 2.44, 2.45, 2.52, 2.57, 2.57]}, "guest_Voronoi_volume_A3": 11.4, "largest_move_of_the_host_A": 0.26, "guest_Bader_charge_e": -0.76, "segregation_energy_eV": -0.39}}, {"form": "in place of Cu, 0.7 Å from the plane", "such_places_per_nm2": 3.01, "r²SCAN": {"site_without_the_guest": {"neighbours": "11 Cu at a mean 2.52 Å", "Voronoi_volume_A3": 11.8}, "guest_to_neighbours_A": {"Cu": [2.3, 2.36, 2.49, 2.52, 2.53, 2.58, 2.6, 2.6, 2.81, 2.84, 2.84]}, "guest_Voronoi_volume_A3": 12.4, "largest_move_of_the_host_A": 0.14, "guest_Bader_charge_e": -0.76, "segregation_energy_eV": -0.39}}, {"form": "in place of Cu, 0.4 Å from the plane (the tightest site)", "such_places_per_nm2": 3.01, "r²SCAN": {"site_without_the_guest": {"neighbours": "11 Cu at a mean 2.47 Å", "Voronoi_volume_A3": 11.0}, "guest_to_neighbours_A": {"Cu": [2.4, 2.41, 2.43, 2.43, 2.43, 2.43, 2.48, 2.56, 2.57, 2.61, 2.62]}, "guest_Voronoi_volume_A3": 11.2, "largest_move_of_the_host_A": 0.11, "guest_Bader_charge_e": -0.79, "segregation_energy_eV": -0.37}}, {"form": "in place of Cu, 1.1 Å from the plane (the roomiest site)", "such_places_per_nm2": 3.01, "r²SCAN": {"site_without_the_guest": {"neighbours": "13 Cu at a mean 2.64 Å", "Voronoi_volume_A3": 12.6}, "guest_off_that_site_A": 0.35, "guest_to_neighbours_A": {"Cu": [2.38, 2.38, 2.4, 2.4, 2.58, 2.58, 2.84, 2.84, 2.93]}, "guest_Voronoi_volume_A3": 13.4, "largest_move_of_the_host_A": 0.21, "guest_Bader_charge_e": -0.74, "segregation_energy_eV": -0.32}}], "lowest_form": {"segregation_energy_eV": {"r²SCAN": -0.65, "PBEsol": -0.59, "RPBE": -0.54}, "agreement": "The methods agree on the sign. In r²SCAN, PBEsol and RPBE the boundary binds the guest. They span 0.11 eV, or 17% of the largest."}, "cohesion": {"method": "The cell is parted at the weakest cut that was found for the clean boundary (others may be as weak) by 13 Å of vacuum, with a dipole correction, and relaxed. The change in the work of separation is the guest's energy on the faces less that in its lowest form at the boundary (Rice and Wang's measure), so a positive one strengthens it and a negative one embrittles it. This is ideal brittle parting, with no plasticity, and it matters only as far as the guest gathers there. r²SCAN relaxed 4 of the potential's forms on the faces.", "lab_check": "This sort passed its lab check, of the sign of a guest's effect on cohesion in metals. Most of those measurements are loose, and the size of the change is unchecked.", "with_the_guest_in_its_lowest_form_on_or_just_under_either_face": {"form": "added, 1.1 Å beyond the outermost plane of a face", "r²SCAN": {"guest_to_neighbours_A": {"Cu": [2.25, 2.25, 2.28, 2.29]}, "largest_move_of_the_host_A": 0.12, "guest_Bader_charge_e": -0.72, "change_in_work_function_eV": 0.23, "segregation_energy_eV": -2.84}, "change_in_work_of_separation_eV_per_guest": {"r²SCAN": -2.2, "PBEsol": -2.01, "RPBE": -1.97}, "at_this_coverage": {"r²SCAN": {"J_m2": -0.35, "percent_of_the_clean_work": -13.1}}, "agreement": "The methods agree on the sign. In r²SCAN, PBEsol and RPBE it lowers the work of separation of the boundary. They span 0.23 eV, or 10% of the largest."}, "with_the_guest_left_where_that_cut_finds_it": {"form": "in place of Cu, in the outermost plane of a face", "r²SCAN": {"site_without_the_guest": {"neighbours": "7 Cu at a mean 2.49 Å"}, "guest_to_neighbours_A": {"Cu": [2.43, 2.43, 2.47, 2.47, 2.54, 2.54, 2.64]}, "largest_move_of_the_host_A": 0.08, "guest_Bader_charge_e": -0.79, "change_in_work_function_eV": 0.01, "segregation_energy_eV": -2.14}, "change_in_work_of_separation_eV_per_guest": {"r²SCAN": -1.5, "PBEsol": -1.37, "RPBE": -1.25}, "at_this_coverage": {"r²SCAN": {"J_m2": -0.24, "percent_of_the_clean_work": -8.9}}, "agreement": "The methods agree on the sign. In r²SCAN, PBEsol and RPBE it lowers the work of this parting, which isn't the easiest. They span 0.25 eV, or 17% of the largest."}}, "structure": {"about": "The lowest form at the boundary, relaxed in r²SCAN, in Å, from the guest outwards. The boundary is normal to z.", "cell": [[7.585, 0.0, 0.0], [0.0, 13.138, 0.0], [0.0, 6.147, 25.054]], "atoms": "S 0.00 0.00 0.00; Cu 1.28 -1.87 0.67; Cu -1.28 -1.88 0.67; Cu -1.25 -0.37 -2.03; Cu -1.25 1.00 1.80; Cu 1.26 -0.37 -2.03; Cu 1.26 1.00 1.80; Cu -2.57 0.14 -0.05; Cu 2.58 0.14 -0.05; Cu 0.00 2.67 0.31; Cu 0.00 1.85 -1.97; Cu 0.00 -0.83 2.99; Cu 0.01 -2.56 -1.89; Cu -2.53 1.83 -1.95; Cu -2.54 2.65 0.32; Cu 2.54 2.66 0.31; Cu 2.54 1.83 -1.95; Cu -2.53 -0.83 2.88; Cu 2.53 -0.83 2.88; Cu -2.52 -2.49 -1.80; Cu 2.53 -2.49 -1.80; Cu 0.00 -3.99 0.10; Cu 0.00 -3.21 2.43; Cu 0.00 0.34 -4.03; Cu 0.00 1.69 3.81; Cu 3.79 -1.88 0.67; Cu -3.79 -0.37 -2.05; Cu -3.79 1.02 1.82; Cu -1.27 3.40 2.36; Cu 1.27 3.40 2.36; Cu 1.27 4.01 -1.49; Cu -1.27 4.01 -1.49; Cu -1.27 -1.87 -3.98; Cu 1.26 -1.87 -3.98; Cu 2.52 -3.99 0.11; Cu -2.52 -3.99 0.11; Cu -2.52 -3.22 2.43; Cu 2.52 -3.22 2.43; Cu -2.52 0.34 -4.02; Cu 2.52 0.34 -4.02; Cu -1.27 2.52 -3.95; Cu 1.27 2.52 -3.95; Cu -2.52 1.69 3.80; Cu 2.52 1.69 3.80; Cu 0.00 5.03 0.83; Cu 1.27 -0.07 5.03; Cu -1.28 -0.07 5.03; Cu 1.27 -2.46 4.47; Cu -1.27 -2.46 4.47; Cu -1.27 -4.72 -1.97; Cu 1.27 -4.72 -1.97; Cu -3.79 3.41 2.37; Cu 2.53 5.03 0.82; Cu 0.00 -4.04 -4.01; Cu -2.54 5.03 0.82; Cu -3.79 4.02 -1.49; Cu 3.79 -1.88 -3.99; Cu -0.01 -5.62 1.97; Cu 0.00 4.66 -3.82; Cu -3.79 2.53 -3.96; Cu 0.00 4.09 4.45; Cu -0.01 -1.14 -6.06; Cu -2.53 -4.03 -4.00; Cu 2.53 -4.03 -4.00; Cu 1.26 1.05 -6.05; Cu -1.27 1.05 -6.05; Cu 3.79 -0.07 5.01; Cu 1.26 -6.18 -0.01; Cu -1.27 -6.18 -0.01; Cu 3.79 -2.45 4.46; Cu -3.79 -4.70 -1.97; Cu 1.26 -4.85 3.93; Cu -1.27 -4.85 3.93; Cu 1.26 2.43 5.86; Cu 2.52 -5.62 1.97; Cu -1.27 2.43 5.86; Cu -2.54 -5.62 1.97; Cu 2.53 4.66 -3.82; Cu -2.53 4.66 -3.82; Cu 2.52 4.09 4.46; Cu -2.53 4.09 4.46; Cu 1.26 5.74 3.04; Cu -1.27 5.74 3.04; Cu 2.52 -1.14 -6.06; Cu -2.53 -1.14 -6.06; Cu -0.01 -1.74 6.53; Cu 0.00 3.24 -5.98; Cu 1.26 -3.32 -6.07; Cu -1.27 -3.32 -6.07; Cu -0.01 0.66 7.05; Cu 3.79 1.05 -6.04; Cu 2.52 -1.74 6.53; Cu -2.54 -1.74 6.53; Cu 3.79 -6.16 -0.01; Cu 0.00 -6.98 -1.91; Cu 2.52 3.24 -5.99; Cu -2.53 3.24 -5.99; Cu -0.01 -4.12 5.98; Cu 3.79 -4.84 3.93; Cu 3.79 2.42 5.85; Cu 1.26 -6.25 -3.96; Cu -1.27 -6.25 -3.96; Cu 2.52 0.66 7.05; Cu 3.79 5.74 3.05; Cu -2.54 0.66 7.05; Cu -2.53 -6.98 -1.91; Cu 2.53 -6.98 -1.91; Cu 2.52 -4.12 5.98; Cu -2.54 -4.12 5.98; Cu 3.79 -3.32 -6.07; Cu -0.01 -5.52 -6.02; Cu 1.26 4.85 6.51; Cu -1.27 4.85 6.51; Cu 1.26 -0.42 -8.12; Cu -1.27 -0.42 -8.12; Cu -0.01 1.77 -8.06; Cu -0.01 6.51 5.11; Cu 3.79 -6.25 -3.95; Cu 2.52 -5.52 -6.01; Cu -2.53 -5.52 -6.01; Cu -0.01 3.22 7.93; Cu -0.01 -2.59 -8.16; Cu 2.52 1.77 -8.06; Cu -2.54 1.77 -8.06; Cu 2.52 6.52 5.11; Cu -2.54 6.52 5.11; Cu 1.25 -0.96 8.56; Cu -1.28 -0.96 8.56; Cu 1.25 -3.35 8.12; Cu -1.27 -3.35 8.12; Cu 2.52 3.21 7.92; Cu -2.54 3.21 7.93; Cu 2.52 -2.59 -8.16; Cu -2.53 -2.59 -8.16; Cu 3.78 4.84 6.51; Cu 3.78 -0.42 -8.12; Cu 1.26 3.97 -8.04; Cu -1.27 3.97 -8.04; Cu 1.26 1.44 9.00; Cu -1.27 1.44 9.00; Cu 3.78 -0.96 8.55; Cu 1.26 -4.80 -8.09; Cu -1.27 -4.80 -8.09; Cu 3.78 -3.35 8.12; Cu 3.79 3.96 -8.04; Cu 1.26 -7.73 -5.94; Cu -1.27 -7.73 -5.94; Cu 3.78 1.44 9.00; Cu 3.79 -4.80 -8.09; Cu -0.01 0.29 -10.16; Cu -0.02 5.54 8.60; Cu 1.25 7.24 7.15; Cu -1.28 7.24 7.15; Cu 1.25 2.48 -10.07; Cu -1.28 2.48 -10.07; Cu 3.79 -7.73 -5.94; Cu 2.52 0.29 -10.16; Cu -2.54 0.29 -10.16; Cu 1.25 -1.84 -10.28; Cu -1.28 -1.84 -10.28; Cu 2.51 5.54 8.60; Cu -2.54 5.54 8.60; Cu -0.02 -2.31 10.33; Cu -0.01 -7.00 -8.02; Cu 3.78 7.24 7.15; Cu 2.51 -2.31 10.33; Cu -2.54 -2.31 10.33; Cu 1.25 -0.18 10.86; Cu -0.01 -4.07 -10.14; Cu -1.28 -0.18 10.86; Cu 2.52 -7.00 -8.02; Cu -2.54 -7.00 -8.02; Cu 1.25 3.94 10.16; Cu -1.28 3.94 10.16; Cu 3.78 2.48 -10.07; Cu 3.78 -1.84 -10.28; Cu -0.02 1.99 10.97; Cu 2.52 -4.07 -10.14; Cu -2.54 -4.07 -10.14; Cu 2.51 1.99 10.97; Cu -2.54 1.99 10.97; Cu 3.78 -0.18 10.86; Cu 3.78 3.94 10.16; Cu 1.25 -6.29 -10.10; Cu -1.28 -6.29 -10.10; Cu -0.02 7.93 9.14; Cu 1.25 1.01 -12.16; Cu -1.28 1.01 -12.16; Cu 2.51 7.93 9.14; Cu -2.54 7.93 9.14; Cu 1.25 6.32 10.64; Cu -1.28 6.32 10.64; Cu 3.78 -6.29 -10.10; Cu -0.02 3.19 -12.07; Cu 1.25 -3.34 -12.19; Cu -1.28 -3.34 -12.19; Cu 2.51 3.19 -12.07; Cu -2.54 3.19 -12.07; Cu 3.78 1.01 -12.16; Cu 3.78 6.32 10.64; Cu -0.01 -8.44 -10.12; Cu 3.78 -3.34 -12.19; Cu -0.02 -5.62 -12.12; Cu 2.52 -8.44 -10.12; Cu -0.02 4.96 12.46; Cu -2.54 -8.44 -10.12; Cu 2.51 -5.62 -12.12; Cu -2.54 -5.62 -12.12; Cu 2.51 4.96 12.46; Cu -2.54 4.96 12.46; Cu 1.25 8.82 10.99; Cu -1.28 8.82 10.99; Cu 3.78 8.82 10.99; Cu 1.25 -7.83 -12.29; Cu -1.28 -7.83 -12.29; Cu 3.78 -7.83 -12.29"}, "run_times": ["relaxations with the learned potential PET-MAD, which propose the guest's sites, 3 runs (108 to 216 atoms): 130 to 740 s each on 16 vCPUs (AMD EPYC).", "r²SCAN relaxation, 4 runs (108 to 109 atoms): 79 to 245 s each on 8 vCPUs (AMD EPYC).", "r²SCAN single point, with a search for lower electronic states, in the DFT code (108 atoms): 354 s on 16 vCPUs (AMD EPYC).", "r²SCAN single point, with a search for lower electronic states, in the DFT code, 6 runs (108 to 217 atoms): 29 to 98 s each on one H200.", "PBEsol stresses of the perfect crystal, for its lattice, in the DFT code (1 atoms): 4 s on 16 vCPUs (AMD EPYC).", "PBEsol single point, with a search for lower electronic states, in the DFT code, 2 runs (108 atoms): 319 to 324 s each on 8 vCPUs (AMD EPYC).", "RPBE stresses of the perfect crystal, for its lattice, in the DFT code (1 atoms): 5 s on 16 vCPUs (AMD EPYC).", "RPBE single point, with a search for lower electronic states, in the DFT code, 2 runs (108 atoms): 350 to 466 s each on 8 vCPUs (AMD EPYC).", "r²SCAN relaxation, 6 runs (216 to 217 atoms): 10 to 18 s each on one H200.", "r²SCAN relaxation, 12 runs (216 to 217 atoms): 132 to 419 s each on 16 vCPUs (AMD EPYC, Intel Xeon).", "r²SCAN single point, with a search for lower electronic states, in the DFT code, 7 runs (216 atoms): 562 to 849 s each on 32 vCPUs (AMD EPYC, Intel Xeon).", "PBEsol single point, with a search for lower electronic states, in the DFT code, 4 runs (216 to 217 atoms): 25 to 34 s each on one H200.", "PBEsol single point, with a search for lower electronic states, in the DFT code (216 atoms): 782 s on 16 vCPUs (AMD EPYC).", "RPBE single point, with a search for lower electronic states, in the DFT code, 5 runs (216 to 217 atoms): 25 to 36 s each on one H200."]}